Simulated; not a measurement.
{"formula": "Ge(SO4)2", "space_group": "R3", "property": "Bader charges", "method": {"name": "r²SCAN, with Bader's analysis of the density", "program": "our DFT code", "known_error": "In our tests on over 100 crystals, our DFT code's and VASP's mean charges of an element differed by 0.01 e in the median, and by about 0.3 e at most, in perchlorates, where our DFT code's match a calculation with all the electrons."}, "notes": ["Sites are numbered by element in the order of the structure's list, and are given only where an element's atoms differ by 0.05 e or more.", "A Bader charge is not an oxidation state: in a salt it's usually smaller, and in an alloy it also counts how the atoms share the space.", "Our own script averages the atoms' charges, and gives any maximum of the density on a bond between two like atoms of a non-metal or metalloid to those atoms.", "The remaining notes are on the crystal's structure and ground state.", "The gap in r²SCAN is typically 20 to 30% too narrow, by our tests."], "values": {"mean_charges_e": {"Ge": 2.7, "S": 4.08, "O": -1.36}, "charges_of_unlike_sites_e": {"O1": -1.34, "O2": -1.37, "O3": -1.41, "O4": -1.32, "O5": -1.36, "O6": -1.35, "O7": -1.34, "O8": -1.36}, "mean_basin_volumes_Å3": {"Ge": 5.9, "S": 3.5, "O": 14.5}}, "structure": {"cell": {"a": 7.937, "c": 21.949}, "sites": [["Ge", "3a", 0, 0, 0], ["Ge", "3a", 0, 0, 0.2032], ["Ge", "3a", 0, 0, 0.4934], ["S", "9b", 0.0089, 0.2853, 0.1001], ["S", "9b", 0.0434, 0.6689, 0.2652], ["O", "9b", 0.03, 0.1953, 0.4372], ["O", "9b", 0.0438, 0.8257, 0.5406], ["O", "9b", 0.0696, 0.2168, 0.1552], ["O", "9b", 0.0796, 0.5247, 0.4298], ["O", "9b", 0.0885, 0.2293, 0.0456], ["O", "9b", 0.1736, 0.7309, 0.9149], ["O", "9b", 0.1884, 0.7701, 0.3095], ["O", "9b", 0.197, 0.7471, 0.6156]], "relaxed_in": "r²SCAN", "starting_structure": "a guess, made by putting other elements into another crystal's structure, and relaxing or resizing it with learned potentials"}, "ground_state": {"method": "r²SCAN", "program": "our DFT code", "energy_above_hull_meV_per_atom": 24, "magnetic_order": "none"}, "notes_on_the_results": {"notes": ["The basins leave out 3% of the cell, where the density is under 0.001 electrons per bohr³.", "The remaining notes are on the crystal's structure and ground state.", "The crystal lies 24 meV per atom above another structure of this formula, one from our own calculations in space group P-3, whose strongest bonds, judged by their lengths, form layers."]}, "run_times": {"this_property": ["Our DFT code, r²SCAN single point with Bader charges (33 atoms, 100 k-points): 22 s on 16 vCPUs (AMD EPYC)."]}}